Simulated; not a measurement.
{"property": "ideal hydrostatic tensile strength", "host": "ZrN", "host_structure": "rock-salt", "load": "hydrostatic tension", "series": ["Ideal strengths of rock-salt ZrN", "The ideal strength of crystals in hydrostatic tension"], "definition": "The crystal is expanded, with its atoms relaxed and its shape set so that the stress is the same in every direction. The strain is the mean linear one. The x axis is along [1 0 0]. The ideal strength is the first peak of the true stress against the engineering strain, along a path that keeps the cell's periodicity and the symmetry that the load leaves. It is an upper bound for a crystal with no defects, and real ones usually fail far below it.", "method": "r²SCAN, PBEsol and RPBE each relaxed the crystal and followed its own path, in VASP 6.6.1 (a patched build), in a cell of 2 atoms with 5,832 k-points and Methfessel–Paxton smearing of 0.2 eV. All values are from plane waves to 600 eV and the PAW datasets Zr_sv_GW and N_GW_new. Stresses were corrected for the basis's Pulay stress. An optimiser of ours relaxed whatever the load's symmetry leaves free, until what was left should change the stress by about 1% or 0.02 GPa, though a point, even the peak, can be some 6% high where the crystal is about to give way. A fall of under 2% or 0.12 GPa isn't counted as a peak. The peak is the highest calculated point, so its strain can be off by half a step, and its stress can be about 2% low. The runs had no spin, and at the highest stress a start from parallel moments found no lower state. r²SCAN's path was tested near its highest stress, and further back if it was unstable there. The test took the phonons by finite displacements (Phonopy), at the 16 wavevectors of a supercell of 32 atoms with 216 k-points, and long waves in every direction from the elastic constants under that stress. It misses instabilities at other wavevectors, and any that has healed by that strain. Wavevectors are in the conventional cell's reciprocal vectors. There is no spin–orbit coupling, zero-point motion or temperature.", "known_errors": "Values of this sort haven't been checked against measurements. In a sample of cases, a finer k-mesh with less smearing moved most peaks by under 1%, but several metals' by up to 7%. Where a curve pauses, the mesh can also decide whether that pause counts as the first peak, and so change the value severalfold. Single points in a second code, our DFT code, on the same structures gave most peak stresses within 2%, and all over 1 GPa within 6%. A metal's first slope is less certain than its peak. ", "peak_stress_GPa": {"r2SCAN": 44.3, "PBEsol": 44.8, "RPBE": 39.2}, "agreement": "The methods span 5.6 GPa, or 13% of their mean size.", "strain_at_the_peak_percent": {"r2SCAN": 16.0, "PBEsol": 16.0, "RPBE": 16.0}, "how_the_path_ends": {"r2SCAN, PBEsol and RPBE": "The stress passes through a smooth peak."}, "earlier_instability": "In r²SCAN the path becomes unstable at about 6.8% strain and 33.7 GPa, which is 76% of its highest stress, by a soft phonon at q = (0, 0.5, -0.5). Beyond that the crystal would leave this path. It may fail there, or turn into a less symmetric form that carries more, which wasn't followed.", "peak_stress_over_three_times_the_bulk_modulus_r2SCAN": 0.056, "unstrained_crystal": {"space_group": "Fm-3m (225)", "conventional_cell_to_which_the_indices_refer": {"r2SCAN": {"a_ang": 4.586}, "PBEsol": {"a_ang": 4.553}, "RPBE": {"a_ang": 4.619}}, "three_times_the_bulk_modulus_from_the_elastic_constants_r2SCAN_GPa": 787, "the_same_from_a_parabola_through_the_path's_first_three_points_r2SCAN_GPa": 783, "structure_r2SCAN": {"cell_ang": [[0.0, 2.293, 2.293], [2.293, 0.0, 2.293], [2.293, 2.293, 0.0]], "atoms_ang": ["Zr 0.000 0.000 0.000", "N 2.293 2.293 2.293"]}}, "path_r2SCAN": {"columns": ["strain_percent", "stress_GPa", "energy_meV_per_atom", "volume_change_percent", "the_Zr–N_bond_that_stretches_most_ang"], "rows": ["0.0 | 0.0 | 0.0 | 0.0 | 2.293", "0.8 | 5.96 | 5.5 | 2.4 | 2.311", "2.0 | 13.7 | 33.1 | 6.1 | 2.339", "4.0 | 24.0 | 124.7 | 12.5 | 2.385", "6.0 | 31.5 | 263.6 | 19.1 | 2.431", "8.0 | 36.8 | 440.9 | 26.0 | 2.476", "10.0 | 40.4 | 648.6 | 33.1 | 2.522", "12.0 | 42.7 | 880.2 | 40.5 | 2.568", "14.0 | 43.9 | 1130.1 | 48.2 | 2.614", "16.0 | 44.3 | 1393.7 | 56.1 | 2.66", "18.0 | 44.0 | 1666.9 | 64.3 | 2.706", "20.0 | 43.3 | 1946.5 | 72.8 | 2.752"]}, "tests_of_stability_r2SCAN": {"columns": ["strain_percent", "lowest_phonon", "stiffness_of_the_softest_long_wave_GPa"], "rows": ["4.0 | 2.43 THz at q = (0, 0.5, -0.5) | 105.6", "6.0 | 1.09 THz at q = (0, 0.5, -0.5) | 68.3", "8.0 | 1.27i THz at q = (0, 0.5, -0.5) | 38.5", "12.0 | 4.77i THz at q = (1, 0, 0) | -3.6"]}, "path_PBEsol_strain_percent_and_stress_GPa": "0.0 0.01; 0.8 6.1; 2.0 14.0; 4.0 24.5; 6.0 32.1; 8.0 37.5; 10.0 41.1; 12.0 43.3; 14.0 44.5; 16.0 44.8; 18.0 44.5; 20.0 43.7", "path_RPBE_strain_percent_and_stress_GPa": "0.0 0.0; 0.8 5.37; 2.0 12.4; 4.0 21.5; 6.0 28.2; 8.0 32.9; 10.0 36.1; 12.0 38.0; 14.0 39.0; 16.0 39.2; 18.0 38.9; 20.0 38.1", "at_the_highest_stress_r2SCAN": {"space_group": "Fm-3m (225)", "stresses_xx_yy_zz_yz_xz_xy_GPa_tension_positive": [44.3, 44.3, 44.3, 0.0, 0.0, 0.0], "bonds_in_the_cell_with_their_lengths_unstrained_and_here_ang": ["6 Zr–N: 2.29 to 2.66"], "structure": {"cell_ang": [[0.0, 2.66, 2.66], [2.66, 0.0, 2.66], [2.66, 2.66, 0.0]], "atoms_ang": ["Zr 0.000 0.000 0.000", "N 2.660 2.660 2.660"]}}, "run_times": ["r²SCAN relaxation of the crystal, in VASP (2 atoms): 193 s on 16 vCPUs (AMD EPYC).", "r²SCAN relaxations along the path, in VASP (2 atoms): 268 s on 16 vCPUs (AMD EPYC).", "r²SCAN single point at the peak, and a trial of moments, in VASP (2 atoms): 78 s on 16 vCPUs (AMD EPYC).", "r²SCAN phonons and stiffness of the unstrained crystal, in VASP (32 atoms): 1,596 s on 32 vCPUs (AMD EPYC).", "r²SCAN phonons and stiffness of the strained crystal, in VASP, 4 runs (32 atoms): 774 to 965 s each on 32 vCPUs (AMD EPYC, Intel Xeon).", "PBEsol relaxation of the crystal, in VASP (2 atoms): 30 s on 16 vCPUs (AMD EPYC).", "PBEsol relaxations along the path, in VASP (2 atoms): 169 s on 16 vCPUs (AMD EPYC).", "RPBE relaxation of the crystal, in VASP (2 atoms): 33 s on 16 vCPUs (AMD EPYC).", "RPBE relaxations along the path, in VASP (2 atoms): 125 s on 16 vCPUs (AMD EPYC)."]}